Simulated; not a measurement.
{"material": "P-4m2 InGaSb₂(100) [zincblende (110)] on P6₃/mmc MoSe₂(0001)", "family": "junctions of semiconductors and insulators", "design": {"substrate": "MoSe2", "film": "InGaSb2", "fit": 1}, "method": "One abrupt interface between two stoichiometric slabs in vacuum, at 0 K, with the film strained to the substrate. Indices are on the axes of each space group's standard setting. Each crystal was relaxed beforehand in r²SCAN+rVV10 in VASP. The learned potential PET-MAD ranked its faces and endings, and with D3 chose the arrangement, and but for magnetic metals and some other magnets set the film's thinning and inner displacements and each slab's far face, which DFT holds as they are. r²SCAN+rVV10 in our DFT code (PAW, 480 eV, dipole correction) relaxed up to 6 Å on each side of the interface, and the same atoms of each slab alone, for up to three pairs of endings. The values are those of the pair with the highest work of separation less the cost of its two cuts, which is the potential's less what the bare slabs gain in DFT. Band edges are those of the unstrained bulk crystals in HSE06, plus any spin–orbit shift from r²SCAN in VASP, lined up by the atoms' potentials in each slab's middle, and followed to the interface along any field there.", "check_against_measurements": {"summary": "The valence offsets were compared with published measurements on 103 pairs, whatever face was measured, and the conduction offsets on 40, many of them derived from measured gaps. They were 0.91 and 0.93 eV off (root mean square). Half of the valence offsets were within 0.38 eV, but 19 missed by over 1 eV, and the worst by 3.9 eV. Sorted afterwards, those with a face that is said to be made neutral by a partly filled plane, or with a warning of a field, did no better than predicting no change, and those with a gap of over 6 eV were about 1.2 eV off. The work and the dipole are unchecked. About a fifth of the library was added after this comparison: most of its magnets, ordered alloys and semimetals, every crystal of over 24 atoms, and those with Pr, Nd or a noble gas.", "properties": {"valence offset": {"bar": "missed, with a mean error in a change of 0.92 eV, against a bar of 0.35 and 1.76 for predicting no change", "least_change_taken_as_resolved": "0.95 eV"}, "conduction offset": {"bar": "missed, with a mean error in a change of 0.70 eV, against a bar of 0.35 and 1.42 for predicting no change", "least_change_taken_as_resolved": "0.95 eV"}}}, "warnings": ["Under this face, InGaSb₂'s ordered cell has planes with unlike shares of In and Ga, where a random alloy's are alike. So its bare levels and the values belong to this ordering and ending, and needn't be the alloy's.", "InGaSb₂ is a small ordered cell, which stands for a crystal whose mixed atoms are usually disordered. Its gap and band edges may differ from a random one's by a few tenths of an eV.", "Nothing tests how far the two crystals would react in time, or whether this interface could be grown. Other faces, endings or oxygen contents can give very different values."], "caution": "Some of these results are doubtful; see the notes after them.", "substrate": {"formula": "MoSe2", "space_group": "P6_3/mmc", "lattice_lengths_A": [3.31, 3.31, 13.126], "face": "(0001)", "cells_in_the_ending": 1, "outer_planes_before_relaxing": "Se, Mo at 1.7 Å", "on_the_relaxed_bare_face": "each element's outermost atom lies at a depth of 0.0 Å for Se and 1.7 Å for Mo", "hse06_gap_eV": 1.4, "r2scan_rvv10_gap_without_spin_orbit_coupling_eV": 1.0, "spin_orbit_coupling_included": true, "bare_ionisation_energy_eV": 5.4, "bare_electron_affinity_eV": 4.0}, "film": {"formula": "InGaSb2", "space_group": "P-4m2", "lattice_lengths_A": [4.445, 4.445, 6.388], "face": "(100)", "cells_in_the_ending": 1, "outer_planes_before_relaxing": "InSb, GaSb at 2.2 Å", "on_the_relaxed_bare_face": "each element's outermost atom lies at a depth of 0.0 Å for Sb, 0.8 Å for In and 2.4 Å for Ga", "note": "The lattice lengths are the unstrained crystal's, and the bare levels the strained film's.", "hse06_gap_eV": 0.11, "r2scan_rvv10_gap_without_spin_orbit_coupling_eV": 0.06, "spin_orbit_coupling_included": true, "bare_ionisation_energy_eV": 4.45, "bare_electron_affinity_eV": 4.34}, "fit": "4 cells of InGaSb₂(100) on 12 of MoSe₂(0001), with [001] along [11-20], in 113.9 Å² and 224 atoms; the film is strained by +3.6% and −3.3% in the plane and −0.6% along its normal", "values": {"valence_offset_eV": 0.84, "conduction_offset_eV": -0.45, "work_of_separation_J_per_m2": 0.24, "shortest_distance_across_A": 3.39, "interface_dipole_eV": -0.1, "alignment": "straddling (type I), with the lower conduction edge in InGaSb₂ and the higher valence edge in InGaSb₂"}, "standard_errors": {}, "definitions": {"valence_offset_eV": "The film's valence edge less the substrate's.", "conduction_offset_eV": "The film's conduction edge less the substrate's.", "work_of_separation_J_per_m2": "The energy to part the interface into two relaxed slabs, with the film still strained.", "shortest_distance_across_A": "The shortest distance between an atom of the substrate and one of the film.", "interface_dipole_eV": "How far joining raises the film's levels against the substrate's, from where a common vacuum level puts them."}, "search": ["the learned potential PET-MAD, with D3's dispersion, relaxed 32 placings of 2 pairs of endings, and has a work of separation of 0.26 J/m² for this one", "MoSe₂ ends, before relaxing and in one cell of its face, in Se, Mo at 1.7 Å", "InGaSb₂ ends, before relaxing and in one cell of its face, in InSb, GaSb at 2.2 Å", "InGaSb₂'s indices are on its ordered cell's axes, and its (100) is the (110) face of its parent zincblende"], "other_endings": ["in the same DFT with InGaSb₂ ending in GaSb, InSb at 2.2 Å, which ranks 0.03 J/m² behind: valence offset +0.68 eV, conduction offset −0.61 eV, dipole −0.13 eV and work of separation 0.21 J/m², with a bare ionisation energy of 4.59 eV for InGaSb₂ and Sb–Se nearest across (its joined cell's furthest atom, of Ga, moved 0.74 Å)"], "bonding": "shortest distance across 3.39 Å (Sb–Se, the film's atom first); contacts within 1.17 times their covalent radii and 0.7 Å of both atoms' shortest: none", "structure": {"cell_A": [[-6.62, 0.0, 0.0], [0.0, -17.199, 0.0], [0.0, 0.0, 60.48]], "symbols": "Se Mo Se Se Mo Se Se Mo Se Se Mo Se Se Mo Se Se Mo Se Se Mo Se Se Mo Se Se Mo Se Se Mo Se Se Mo Se Se Mo Se Se Mo Se Se Mo Se Se Mo Se Se Mo Se Se Mo Se Se Mo Se Se Mo Se Se Mo Se Se Mo Se Se Mo Se Se Mo Se Se Mo Se Se Mo Se Se Mo Se Se Mo Se Se Mo Se Se Mo Se Se Mo Se Se Mo Se Se Mo Se Se Mo Se Se Mo Se Se Mo Se Se Mo Se Se Mo Se Se Mo Se Se Mo Se Se Mo Se Se Mo Se Se Mo Se Se Mo Se Se Mo Se Se Mo Se Se Mo Se Se Mo Se Se Mo Se Ga Sb In Sb Ga Sb In Sb Ga Sb In Sb Ga Sb In Sb Ga Sb In Sb Ga Sb In Sb Ga Sb In Sb Ga Sb In Sb Ga Sb In Sb Ga Sb In Sb Ga Sb In Sb Ga Sb In Sb Ga Sb In Sb Ga Sb In Sb Ga Sb In Sb Ga Sb In Sb Ga Sb In Sb Ga Sb In Sb Ga Sb In Sb Ga Sb In Sb", "substrate_atoms": 144, "positions_from_the_learned_potential_A": [[-3.31, -13.38, 6.92], [-4.96, -12.42, 8.57], [-3.31, -13.38, 10.22], [-4.96, -12.42, 13.51], [-3.31, -13.38, 15.17], [-4.96, -12.42, 16.83], [-3.31, -13.38, 20.07], [-4.96, -12.42, 21.73], [-3.31, -13.38, 23.39], [-4.97, -12.43, 26.65], [-3.31, -13.38, 28.31], [-4.96, -12.41, 29.96], [-6.62, -13.38, 6.92], [-1.65, -12.42, 8.57], [-6.62, -13.38, 10.22], [-1.66, -12.42, 13.51], [-0.0, -13.38, 15.17], [-1.66, -12.42, 16.83], [-0.0, -13.38, 20.07], [-1.66, -12.42, 21.73], [-0.0, -13.38, 23.39], [-1.65, -12.43, 26.65], [-6.61, -13.38, 28.31], [-1.65, -12.41, 29.95], [-1.65, -10.51, 6.92], [-3.31, -9.56, 8.57], [-1.65, -10.51, 10.22], [-3.31, -9.56, 13.51], [-1.66, -10.51, 15.17], [-3.31, -9.56, 16.83], [-1.66, -10.51, 20.07], [-3.31, -9.56, 21.73], [-1.66, -10.51, 23.39], [-3.32, -9.55, 26.64], [-1.65, -10.51, 28.29], [-3.33, -9.56, 29.9], [-3.31, -7.64, 6.92], [-4.96, -6.69, 8.57], [-3.31, -7.65, 10.22], [-4.96, -6.69, 13.51], [-3.31, -7.64, 15.17], [-4.96, -6.69, 16.83], [-3.31, -7.64, 20.07], [-4.96, -6.69, 21.73], [-3.31, -7.64, 23.39], [-4.97, -6.68, 26.65], [-3.31, -7.63, 28.3], [-4.97, -6.69, 29.97], [-4.96, -10.51, 6.92], [-6.62, -9.56, 8.57], [-4.96, -10.51, 10.22], [-0.0, -9.56, 13.51], [-4.96, -10.51, 15.17], [-0.0, -9.56, 16.83], [-4.96, -10.51, 20.07], [-0.0, -9.56, 21.73], [-4.96, -10.51, 23.39], [-0.0, -9.55, 26.63], [-4.98, -10.52, 28.28], [-0.01, -9.56, 29.96], [-6.62, -7.64, 6.92], [-1.65, -6.69, 8.57], [-6.62, -7.65, 10.22], [-1.66, -6.69, 13.51], [-0.0, -7.64, 15.17], [-1.66, -6.69, 16.83], [-0.0, -7.64, 20.07], [-1.66, -6.69, 21.73], [-0.0, -7.64, 23.39], [-1.65, -6.68, 26.65], [-6.62, -7.65, 28.3], [-1.65, -6.7, 29.96], [-1.65, -4.78, 6.92], [-3.31, -3.82, 8.57], [-1.65, -4.78, 10.22], [-3.31, -3.82, 13.51], [-1.66, -4.78, 15.17], [-3.31, -3.82, 16.83], [-1.66, -4.78, 20.07], [-3.31, -3.82, 21.73], [-1.66, -4.78, 23.39], [-3.3, -3.83, 26.66], [-1.65, -4.78, 28.31], [-3.3, -3.8, 29.94], [-3.31, -1.91, 6.92], [-4.96, -0.96, 8.57], [-3.31, -1.91, 10.22], [-4.96, -0.96, 13.51], [-3.31, -1.91, 15.17], [-4.96, -0.96, 16.83], [-3.31, -1.91, 20.07], [-4.96, -0.96, 21.73], [-3.31, -1.91, 23.39], [-4.96, -0.95, 26.63], [-3.3, -1.9, 28.29], [-4.96, -0.96, 29.95], [-4.96, -4.78, 6.92], [-6.62, -3.82, 8.57], [-4.96, -4.78, 10.22], [-0.0, -3.82, 13.51], [-4.96, -4.78, 15.17], [-0.0, -3.82, 16.83], [-4.96, -4.78, 20.07], [-0.0, -3.82, 21.73], [-4.96, -4.78, 23.39], [-6.61, -3.83, 26.65], [-4.97, -4.78, 28.31], [-6.61, -3.82, 29.97], [-6.62, -1.91, 6.92], [-1.65, -0.96, 8.57], [-6.62, -1.91, 10.22], [-1.66, -0.96, 13.51], [-0.0, -1.91, 15.17], [-1.66, -0.96, 16.83], [-0.0, -1.91, 20.07], [-1.66, -0.96, 21.73], [-0.0, -1.91, 23.39], [-1.64, -0.95, 26.64], [-6.6, -1.92, 28.29], [-1.63, -0.96, 29.92], [-1.65, -16.24, 6.92], [-3.31, -15.29, 8.57], [-1.65, -16.25, 10.22], [-3.31, -15.29, 13.51], [-1.66, -16.24, 15.17], [-3.31, -15.29, 16.83], [-1.66, -16.24, 20.07], [-3.31, -15.29, 21.73], [-1.66, -16.24, 23.39], [-3.3, -15.29, 26.65], [-1.64, -16.24, 28.3], [-3.3, -15.3, 29.94], [-4.96, -16.24, 6.92], [-6.62, -15.29, 8.57], [-4.96, -16.25, 10.22], [-0.0, -15.29, 13.51], [-4.96, -16.24, 15.17], [-0.0, -15.29, 16.83], [-4.96, -16.24, 20.07], [-0.0, -15.29, 21.73], [-4.96, -16.24, 23.39], [-6.61, -15.28, 26.65], [-4.96, -16.24, 28.3], [-6.61, -15.29, 29.97], [-1.14, -5.16, 52.68], [-6.53, -3.01, 53.56], [-4.97, -3.0, 51.17], [-3.16, -5.15, 51.0], [-1.57, -5.16, 48.85], [-0.01, -3.01, 48.85], [-4.89, -3.01, 46.64], [-3.09, -5.16, 46.64], [-1.57, -5.16, 44.44], [-0.01, -3.01, 44.44], [-4.89, -3.01, 42.23], [-3.09, -5.16, 42.23], [-1.57, -5.16, 40.02], [-0.01, -3.01, 40.02], [-4.91, -3.0, 37.79], [-3.09, -5.14, 37.82], [-1.64, -5.16, 35.55], [-0.09, -2.99, 35.6], [-4.52, -3.02, 33.88], [-2.89, -5.15, 33.21], [-1.14, -9.46, 52.68], [-6.53, -7.31, 53.56], [-4.97, -7.3, 51.17], [-3.16, -9.45, 51.0], [-1.57, -9.46, 48.85], [-0.01, -7.31, 48.85], [-4.89, -7.31, 46.64], [-3.09, -9.46, 46.64], [-1.57, -9.46, 44.44], [-0.01, -7.31, 44.44], [-4.89, -7.31, 42.23], [-3.09, -9.46, 42.23], [-1.57, -9.46, 40.02], [-0.01, -7.31, 40.02], [-4.89, -7.29, 37.8], [-3.09, -9.45, 37.84], [-1.62, -9.44, 35.6], [-0.04, -7.3, 35.59], [-4.46, -7.31, 33.88], [-2.83, -9.44, 33.24], [-1.14, -13.76, 52.68], [-6.53, -11.61, 53.56], [-4.97, -11.6, 51.17], [-3.16, -13.75, 51.0], [-1.57, -13.76, 48.85], [-0.01, -11.61, 48.85], [-4.89, -11.61, 46.64], [-3.09, -13.76, 46.64], [-1.57, -13.76, 44.44], [-0.01, -11.61, 44.44], [-4.89, -11.61, 42.23], [-3.09, -13.76, 42.23], [-1.57, -13.76, 40.02], [-0.01, -11.61, 40.02], [-4.9, -11.61, 37.8], [-3.09, -13.75, 37.82], [-1.65, -13.73, 35.55], [-0.04, -11.59, 35.58], [-4.45, -11.58, 33.87], [-2.9, -13.76, 33.21], [-1.14, -0.86, 52.68], [-6.53, -15.91, 53.56], [-4.97, -15.9, 51.17], [-3.16, -0.85, 51.0], [-1.57, -0.86, 48.85], [-0.01, -15.91, 48.85], [-4.89, -15.91, 46.64], [-3.09, -0.86, 46.64], [-1.57, -0.86, 44.44], [-0.01, -15.91, 44.44], [-4.89, -15.91, 42.23], [-3.09, -0.86, 42.23], [-1.57, -0.86, 40.02], [-0.01, -15.91, 40.02], [-4.9, -15.9, 37.79], [-3.09, -0.85, 37.82], [-1.68, -0.85, 35.53], [-0.1, -15.89, 35.61], [-4.54, -15.87, 33.91], [-2.98, -0.84, 33.21]], "relaxed_positions_A": [[-3.31, -13.38, 6.92], [-4.96, -12.42, 8.57], [-3.31, -13.38, 10.22], [-4.96, -12.42, 13.51], [-3.31, -13.38, 15.17], [-4.96, -12.42, 16.83], [-3.31, -13.38, 20.07], [-4.96, -12.42, 21.73], [-3.31, -13.38, 23.39], [-4.96, -12.43, 26.63], [-3.3, -13.38, 28.3], [-4.96, -12.41, 29.95], [-6.62, -13.38, 6.92], [-1.65, -12.42, 8.57], [-6.62, -13.38, 10.22], [-1.66, -12.42, 13.51], [0.0, -13.38, 15.17], [-1.66, -12.42, 16.83], [0.0, -13.38, 20.07], [-1.66, -12.42, 21.73], [0.0, -13.38, 23.39], [-1.65, -12.43, 26.63], [-6.62, -13.38, 28.29], [-1.65, -12.41, 29.94], [-1.65, -10.51, 6.92], [-3.31, -9.56, 8.57], [-1.65, -10.51, 10.22], [-3.31, -9.56, 13.51], [-1.66, -10.51, 15.17], [-3.31, -9.56, 16.83], [-1.66, -10.51, 20.07], [-3.31, -9.56, 21.73], [-1.66, -10.51, 23.39], [-3.31, -9.55, 26.61], [-1.66, -10.51, 28.27], [-3.32, -9.56, 29.9], [-3.31, -7.64, 6.92], [-4.96, -6.69, 8.57], [-3.31, -7.65, 10.22], [-4.96, -6.69, 13.51], [-3.31, -7.64, 15.17], [-4.96, -6.69, 16.83], [-3.31, -7.64, 20.07], [-4.96, -6.69, 21.73], [-3.31, -7.64, 23.39], [-4.96, -6.68, 26.63], [-3.31, -7.64, 28.28], [-4.96, -6.7, 29.95], [-4.96, -10.51, 6.92], [-6.62, -9.56, 8.57], [-4.96, -10.51, 10.22], [0.0, -9.56, 13.51], [-4.96, -10.51, 15.17], [0.0, -9.56, 16.83], [-4.96, -10.51, 20.07], [0.0, -9.56, 21.73], [-4.96, -10.51, 23.39], [-0.0, -9.55, 26.62], [-4.97, -10.51, 28.27], [0.0, -9.56, 29.94], [-6.62, -7.64, 6.92], [-1.65, -6.69, 8.57], [-6.62, -7.65, 10.22], [-1.66, -6.69, 13.51], [0.0, -7.64, 15.17], [-1.66, -6.69, 16.83], [0.0, -7.64, 20.07], [-1.66, -6.69, 21.73], [0.0, -7.64, 23.39], [-1.65, -6.68, 26.63], [-6.62, -7.65, 28.28], [-1.65, -6.7, 29.95], [-1.65, -4.78, 6.92], [-3.31, -3.82, 8.57], [-1.65, -4.78, 10.22], [-3.31, -3.82, 13.51], [-1.66, -4.78, 15.17], [-3.31, -3.82, 16.83], [-1.66, -4.78, 20.07], [-3.31, -3.82, 21.73], [-1.66, -4.78, 23.39], [-3.3, -3.83, 26.63], [-1.65, -4.78, 28.3], [-3.31, -3.8, 29.94], [-3.31, -1.91, 6.92], [-4.96, -0.96, 8.57], [-3.31, -1.91, 10.22], [-4.96, -0.96, 13.51], [-3.31, -1.91, 15.17], [-4.96, -0.96, 16.83], [-3.31, -1.91, 20.07], [-4.96, -0.96, 21.73], [-3.31, -1.91, 23.39], [-4.95, -0.95, 26.62], [-3.29, -1.9, 28.27], [-4.96, -0.96, 29.93], [-4.96, -4.78, 6.92], [-6.62, -3.82, 8.57], [-4.96, -4.78, 10.22], [0.0, -3.82, 13.51], [-4.96, -4.78, 15.17], [0.0, -3.82, 16.83], [-4.96, -4.78, 20.07], [0.0, -3.82, 21.73], [-4.96, -4.78, 23.39], [-6.61, -3.84, 26.63], [-4.96, -4.78, 28.29], [-6.61, -3.82, 29.96], [-6.62, -1.91, 6.92], [-1.65, -0.96, 8.57], [-6.62, -1.91, 10.22], [-1.66, -0.96, 13.51], [0.0, -1.91, 15.17], [-1.66, -0.96, 16.83], [0.0, -1.91, 20.07], [-1.66, -0.96, 21.73], [0.0, -1.91, 23.39], [-1.64, -0.95, 26.61], [-6.61, -1.92, 28.27], [-1.63, -0.96, 29.92], [-1.65, -16.24, 6.92], [-3.31, -15.29, 8.57], [-1.65, -16.25, 10.22], [-3.31, -15.29, 13.51], [-1.66, -16.24, 15.17], [-3.31, -15.29, 16.83], [-1.66, -16.24, 20.07], [-3.31, -15.29, 21.73], [-1.66, -16.24, 23.39], [-3.3, -15.28, 26.63], [-1.64, -16.25, 28.28], [-3.31, -15.3, 29.93], [-4.96, -16.24, 6.92], [-6.62, -15.29, 8.57], [-4.96, -16.25, 10.22], [0.0, -15.29, 13.51], [-4.96, -16.24, 15.17], [0.0, -15.29, 16.83], [-4.96, -16.24, 20.07], [0.0, -15.29, 21.73], [-4.96, -16.24, 23.39], [-6.61, -15.28, 26.63], [-4.96, -16.25, 28.28], [-6.61, -15.29, 29.95], [-1.14, -5.15, 52.68], [-6.53, -3.0, 53.57], [-4.98, -3.0, 51.17], [-3.16, -5.14, 51.01], [-1.58, -5.15, 48.86], [-0.02, -3.0, 48.86], [-4.9, -3.0, 46.65], [-3.1, -5.15, 46.65], [-1.58, -5.15, 44.44], [-0.02, -3.0, 44.44], [-4.9, -3.0, 42.23], [-3.1, -5.15, 42.23], [-1.58, -5.15, 40.02], [-0.02, -3.0, 40.02], [-4.91, -3.0, 37.8], [-3.1, -5.15, 37.83], [-1.64, -5.16, 35.58], [-0.09, -3.0, 35.59], [-4.5, -3.02, 33.9], [-2.87, -5.15, 33.22], [-1.14, -9.45, 52.68], [-6.53, -7.3, 53.57], [-4.98, -7.29, 51.17], [-3.16, -9.44, 51.01], [-1.58, -9.45, 48.86], [-0.02, -7.3, 48.86], [-4.9, -7.3, 46.65], [-3.1, -9.45, 46.65], [-1.58, -9.45, 44.44], [-0.02, -7.3, 44.44], [-4.9, -7.3, 42.23], [-3.1, -9.45, 42.23], [-1.58, -9.45, 40.02], [-0.02, -7.3, 40.02], [-4.9, -7.29, 37.81], [-3.1, -9.45, 37.84], [-1.62, -9.45, 35.62], [-0.04, -7.3, 35.59], [-4.46, -7.31, 33.88], [-2.81, -9.44, 33.25], [-1.14, -13.75, 52.68], [-6.53, -11.6, 53.57], [-4.98, -11.59, 51.17], [-3.16, -13.74, 51.01], [-1.58, -13.75, 48.86], [-0.02, -11.6, 48.86], [-4.9, -11.6, 46.65], [-3.1, -13.75, 46.65], [-1.58, -13.75, 44.44], [-0.02, -11.6, 44.44], [-4.9, -11.6, 42.23], [-3.1, -13.75, 42.23], [-1.58, -13.75, 40.02], [-0.02, -11.6, 40.02], [-4.9, -11.6, 37.81], [-3.1, -13.75, 37.83], [-1.65, -13.73, 35.58], [-0.05, -11.59, 35.58], [-4.45, -11.59, 33.89], [-2.89, -13.76, 33.23], [-1.14, -0.85, 52.68], [-6.53, -15.9, 53.57], [-4.98, -15.89, 51.17], [-3.16, -0.84, 51.01], [-1.58, -0.85, 48.86], [-0.02, -15.9, 48.86], [-4.9, -15.9, 46.65], [-3.1, -0.85, 46.65], [-1.58, -0.85, 44.44], [-0.02, -15.9, 44.44], [-4.9, -15.9, 42.23], [-3.1, -0.85, 42.23], [-1.58, -0.85, 40.02], [-0.02, -15.9, 40.02], [-4.91, -15.9, 37.8], [-3.11, -0.85, 37.83], [-1.67, -0.85, 35.56], [-0.1, -15.9, 35.6], [-4.52, -15.88, 33.92], [-2.95, -0.84, 33.23]], "largest_force_eV_per_A": 0.045}, "notes_on_the_results": {"warnings": ["r²SCAN inverts InGaSb₂'s bands, at least with spin–orbit coupling, so its shifts are those of its p and s levels at Γ, which were told apart once beforehand. Its edges are less sure for that."]}, "run_times": ["structure search with the learned potential PET-MAD and D3 (224 atoms): 301 s on 16 vCPUs (AMD EPYC).", "r²SCAN+rVV10 potentials and edges of a bulk crystal in our DFT code, 2 runs (4 to 6 atoms): 4 to 5 s each on 16 vCPUs (AMD EPYC).", "HSE06 band edges of a bulk crystal in our DFT code, 2 runs (4 to 6 atoms): 6 to 9 s each on 16 vCPUs (AMD EPYC).", "r²SCAN+rVV10 relaxation of a slab in our DFT code, 2 runs (224 atoms): 553 to 639 s each on 60 vCPUs (AMD EPYC).", "r²SCAN+rVV10 single point of a slab in our DFT code, 2 runs (224 atoms): 318 to 389 s each on 60 vCPUs (AMD EPYC).", "r²SCAN+rVV10 relaxation of a slab in our DFT code, 3 runs (80 to 144 atoms): 97 to 450 s each on 16 vCPUs (AMD EPYC).", "r²SCAN+rVV10 single point of a slab in our DFT code, 3 runs (80 to 144 atoms): 82 to 238 s each on 16 vCPUs (AMD EPYC, Intel Xeon)."]}